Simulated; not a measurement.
{"formula": "Na3GdCl6", "space_group": "R3", "property": "effective masses", "method": {"name": "r²SCAN+rVV10 without spin–orbit coupling or phonons, as the bare bands' conductivity masses, averaged over each edge's carriers at 300 K", "program": "The DFT code and BoltzTraP2 26.3.1"}, "notes": ["A carrier's mass is the harmonic mean over directions.", "The distance to the next band is the least at one k-point, among the states within 0.1 eV of the edge.", "A density-of-states mass is that of one band with both spins which would hold as many carriers.", "Spin–orbit coupling on its heavy atoms can change the masses markedly.", "The moments are held in their order, which a real crystal may have lost at 300 K. Another order, even of nearly the same energy, can halve or double a heavy mass.", "Values are capped at 50 mₑ. A heavier mass is only rough, and the interpolation's noise can make it far too light.", "Coordinates of k are in the reciprocal axes of the conventional cell.", "The remaining notes are on the crystal's structure and ground state.", "The gap of a halide in r²SCAN+rVV10 is typically 25 to 35% too narrow, by our tests.", "r²SCAN+rVV10 can choose the wrong magnetic order, or give one to a crystal that really has none."], "caution": "Some of these results are doubtful; see the notes after them.", "values": {"electron_mass_mₑ": "over 50", "electron_masses_by_direction_mₑ": {"in the ab plane": "over 50", "along c": "over 50"}, "electron_density_of_states_mass_mₑ": 33, "effective_density_of_conduction_states_at_300_K_per_cm3": 4.8e+21, "conduction_bottom_at": "zone-boundary point k = (0.5, 0, 0.5)", "distance_to_the_next_conduction_band_of_its_spin_eV": 0.05, "distance_to_the_conduction_bottom_of_the_other_spin_eV": 1.22, "hole_mass_mₑ": 5.1, "hole_masses_by_direction_mₑ": {"in the ab plane": 6.9, "along c": 3.4}, "hole_density_of_states_mass_mₑ": 3.2, "effective_density_of_valence_states_at_300_K_per_cm3": 1.4e+20, "valence_top_at": "Γ", "distance_to_the_next_valence_band_of_its_spin_eV": 0.0, "distance_to_the_valence_top_of_the_other_spin_eV": 0.13}, "structure": {"cell": {"a": 6.912, "c": 18.623}, "sites": [["Na", "3a", 0, 0, 0], ["Na", "3a", 0, 0, 0.199], ["Na", "3a", 0, 0, 0.4947], ["Gd", "3a", 0, 0, 0.6926], ["Cl", "9b", 0.0314, 0.3454, 0.7657], ["Cl", "9b", 0.0336, 0.6683, 0.2676]], "relaxed_in": "r²SCAN+rVV10", "starting_structure": "a guess, made by putting other elements into another crystal's structure, and relaxing or resizing it with learned potentials"}, "ground_state": {"method": "r²SCAN+rVV10", "program": "dft", "energy_above_hull_meV_per_atom": 15, "magnetic_order": "ferromagnetic", "kind_of_order_is_decided_in_this_method": false}, "notes_on_the_results": {"notes": ["Electrons, whose edge lies at the zone-boundary point k = (0.5, 0, 0.5): 6200 mₑ in the ab plane and 8500 along c, with a harmonic mean of 6800. Their density-of-states mass, that of one band with both spins which would hold as many carriers as all their valleys do, is 33.3 mₑ. At the edge's own wavevector, the next band of its spin lies 0.06 eV higher. Among the states within 0.1 eV of the edge, that vertical distance falls to about 0.05 eV. The other spin's edge lies about 1.22 eV higher.", "HSE06 puts the conduction bottom at zone-boundary point k = (0, 0.5, 1), so the electrons' masses may differ from these.", "The conduction bottom is probably gadolinium's empty 4f level, as it chiefly was in 161 of the 162 similar crystals with such heavy electrons whose edges we analysed. The electrons' masses then depend strongly on where that level falls, and in one repeat a second code's was nearly three times as heavy.", "A check of the slopes at some points suggests that the interpolation makes the electrons about 8% too heavy.", "The remaining notes are on the crystal's structure and ground state.", "The magnetic order is undecided, since the lowest states are too close to rank with confidence."], "on_the_method": {"known_error": "We have no test on magnets or on bands as narrow as its electrons' and holes', whose masses depend strongly on the functional, and whose real carriers often hop as small polarons."}}, "run_times": {"this_property": ["r²SCAN+rVV10 single point with band energies, 5 runs (10 atoms, 200 k-points, spin-polarised): from 21 s (bands at 235 k-points) to 75 s (bands at 320 k-points) on 16 vCPUs, summing to 3.4 min.", "BoltzTraP2, band interpolation and Boltzmann transport (10 atoms, 21 bands, 287 irreducible k-points): 11 s on 4 vCPUs (AMD EPYC).", "Together these used 55 vCPU-minutes."]}}